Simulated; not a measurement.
{"formula": "LaAgW2O8", "space_group": "C2/m", "property": "elastic stiffness", "method": {"name": "r²SCAN, from the stresses under small strains with the atoms relaxed, at 0 K", "program": "dft", "known_error": "In our tests of r²SCAN on semiconductors and insulators without moments, the bulk modulus was typically 6% from the measured one (167 crystals), and the shear modulus 4%, mostly too high (57)."}, "notes": ["The values leave out spin–orbit coupling.", "The remaining notes are on the crystal's structure and ground state.", "r²SCAN puts Cu's and Ag's filled d levels too high, so such a compound's gap is typically 0.8 to 1.5 eV too narrow, and can close."], "caution": "Some of these results are doubtful; see the notes after them.", "structure": {"cell": {"a": 10.297, "b": 11.145, "c": 7.402, "beta": 128.67}, "sites": [["Ag", "4i", 0.197, 0, 0.5143], ["La", "4g", 0, 0.1983, 0], ["W", "4h", 0, 0.3389, 0.5], ["W", "4i", 0.2892, 0, 0.0262], ["O", "4i", 0.0609, 0, 0.8595], ["O", "4i", 0.4817, 0, 0.6635], ["O", "8j", 0.0516, 0.2416, 0.3652], ["O", "8j", 0.1799, 0.3765, 0.095], ["O", "8j", 0.2204, 0.3799, 0.756]], "relaxed_in": "r²SCAN", "starting_structure": "a guess, made by putting other elements into another crystal's structure, and relaxing or resizing it with learned potentials"}, "values": {"bulk_modulus_GPa": null, "shear_modulus_GPa": null, "young_modulus_GPa": null, "poisson_ratio": null, "elastically_stable": null, "elastic_constants_GPa": null, "density_g_per_cm3": 7.43}, "ground_state": {"method": "r²SCAN", "program": "dft", "energy_above_hull_meV_per_atom": 0, "magnetic_order": "none"}, "notes_on_the_results": {"notes": ["A strain of about 1% moves atoms by up to 0.28 Å, too far for the stresses to be taken as linear in it, so there are no reliable elastic constants. The crystal is very soft along that motion, or unstable. Atoms of the site Ag move furthest, one of them roughly along b, under the strain ε₂ = +1%, ε₄ = −1.5% (x along a and y in the plane of a and b).", "A linear fit to the stresses all the same gives, in GPa, C₁₁ = 146, C₁₂ = 67.9, C₁₃ = 84.1, C₂₂ = 122, C₂₃ = 70.0, C₃₃ = 152, C₄₄ = 2.3, C₅₅ = 46.9, C₆₆ = 20.3, C₁₅ = 16.3, C₂₅ = 7.3, C₃₅ = 0.2, C₄₆ = 18.9 (atoms relaxed under strains of about 1%, x along a and y in the plane of a and b). By those the crystal would be mechanically unstable, but such a fit can't show that it is. These numbers may be far off, and don't count as results."]}, "run_times": {"this_property": ["r²SCAN relaxation in a fixed cell for the elastic constants, 8 runs (24 atoms, 60 k-points): from 36 s (7 steps) to 70 s (9 steps) on 16 vCPUs (Intel Xeon), summing to 6.8 min."]}}